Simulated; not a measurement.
{"property": "cleavage", "host": "Ga2O3", "host_structure": "β-gallia-type", "plane": "(-1 1 1)", "series": ["The cleavage of β-gallia-type Ga2O3", "The cleavage of β-gallia-type crystals on (-1 1 1)"], "definition": "The work of separation is the energy to part the crystal at a cut, per unit area, and so is the sum of the two new faces' energies. The rigid one moves the two sides apart with no atom relaxed, and the traction is its slope with the opening. The cut is the one with the lowest relaxed work that was found in the plane's own cell, and the lowest work also counts any wider cell that was searched. Griffith's toughness is the stress intensity at which a sharp mode-I crack on this plane releases the lowest work, by anisotropic elasticity in plane strain. It is given as a range over the directions of the crack's front. It leaves out lattice trapping and plastic flow, so a ductile metal's real toughness is far higher. The z axis is the plane's normal, so a slab's upper face is (-1 1 1).", "method": "r²SCAN in VASP 6.6.1 (a patched build), on 60 atoms that are 16.1 Å thick, in a cell of 6.32 × 6.57 Å at 72°, with about 12.5 Å of vacuum once they're apart. The learned potential PET-MAD ranked 21 cuts of the plane's own cell, and searched the lowest for other forms, in 158 relaxations from shakes and bursts of heat. No wider cell was searched. r²SCAN then relaxed the starts that are listed, and every value and structure here is DFT's. No atom was added or removed, and a reconstruction of a longer period would be missed. Forms in which N or O pairs as in a molecule were left out, where there was any other. Proposed forms in which a layer peels off were left out, since in a metastable crystal they begin another phase. So were clean faces on which the search's heat or hard shakes had put an atom on another element's site, or sunk one metal below another, which takes diffusion. The slab's middle, with 18 of its atoms, was held as in the crystal. The rest was relaxed on 6 k-points, and the energy is on 12 k-points, with Gaussian smearing of 0.07 eV and, where its faces differ, a dipole correction. A relaxation had that only if the slab has a gap and its two vacuum levels differ by over 1 eV. The closed cell has the same points in the plane, and its cut was opened by lengthening its third vector. All values are from plane waves to 600 eV and the PAW datasets Ga_h and O_GW_new. Stresses were corrected for the basis's Pulay stress. Moments, parallel on each face, were tried on the atoms that lose bonds, in the rigid cut and in any low slab with a gap under 0.6 eV. A magnetic state is given if it's over 4 meV lower, so where moments are just setting in, a traction can be too high by a few per cent of the peak. PBEsol and r²SCAN+rVV10 repeated the key energies, and the traction at r²SCAN's peak, as single points on its structures, strained to their own lattices, but for r²SCAN+rVV10, which is on r²SCAN's. HSE06 repeated the relaxed work on the unstrained structures and 6 k-points, with r²SCAN's change to the finer mesh added. The other functionals had the starting moments of r²SCAN's magnetic states, and tried no others. Bader's charges are from critic2. Neighbours are listed out to 2.25 Å, or to 1.22 times the nearest one's distance if that is more, and gaps are those on the k-mesh. There is no spin–orbit coupling, zero-point motion or temperature.", "known_errors": "On the cases calculated so far, the main method missed its check against published measurements, most of them taken from abstracts or at second hand: Griffith's toughness was off by 31% (0.18 MPa√m) at the median of 37 measured planes of brittle crystals, and too low in 25, and the order was right in 92% of the pairs whose measurements differ by over 30%. The plane of lowest toughness was one that is seen to cleave most readily in 36 of 47 crystals. In a sample of planes, a finer k-mesh or a thicker slab moved the work by under 1%, but by 3% where a face reconstructs deeply. Single points in a second code, our DFT code, on the same structures gave most works within 2%, and all within about 4%. With dispersion a slab still attracts its images: twice the vacuum raised such functionals' works by up to 0.013 J/m², which is 3% of a layered crystal's. A harder search of the wider cells was then added wherever a wider form competes, except in metallic elements, but such a plane may have a still lower one. The traction is that of the cut of the lowest rigid work, and on the learned potential another cut's peak is over 10% lower in 4% of planes.", "rigid_work_of_separation_J_per_m2": {"r2SCAN": 4.3, "PBEsol": 3.97, "r2SCAN+rVV10": 4.72}, "relaxed_work_of_separation_J_per_m2": {"r2SCAN": 3.08, "PBEsol": 2.82, "r2SCAN+rVV10": 3.51, "HSE06": 2.78}, "agreement_on_the_lowest_work": "The methods span 0.73 J/m², or 24% of their mean size.", "peak_traction_GPa": {"r2SCAN": 33.9, "PBEsol": 32.1, "r2SCAN+rVV10": 35.3}, "agreement_on_the_traction": "The methods span 3.2 GPa, or 9% of their mean size.", "opening_at_the_peak_r2SCAN_ang": 0.45, "Griffith_toughness_r2SCAN_MPa_sqrt_m": [0.83, 0.87], "stiffness_along_the_normal_r2SCAN_GPa": 291, "cut": {"bonds_broken_in_the_cell": "2 Ga–O of 1.84 Å, 2 Ga–O of 1.95 Å, 2 Ga–O of 2.08 Å", "outermost_atoms": "1 O on both faces", "gap_between_its_atomic_planes_ang": 0.3, "bonds_broken_per_nm2": 15.2, "rigid_work_per_broken_bond_r2SCAN_eV": 1.76}, "perfect_crystal_r2SCAN": {"space_group": "C2/m (12)", "conventional_cell_to_which_the_indices_refer": {"a_ang": 12.273, "b_ang": 3.045, "c_ang": 5.818, "beta": 103.79}, "gap_eV": 2.96, "atoms": [{"element": "O", "neighbours_ang": "1 Ga at 1.837, 2 Ga at 1.947", "bader_charge_e": -1.3}, {"element": "O", "neighbours_ang": "2 Ga at 1.841, 1 Ga at 1.941", "bader_charge_e": -1.3}, {"element": "Ga", "neighbours_ang": "3 O at 1.840, 1 O at 1.871", "bader_charge_e": 1.91}, {"element": "Ga", "neighbours_ang": "3 O at 1.945, 1 O at 2.016, 2 O at 2.078", "bader_charge_e": 2.0}, {"element": "O", "neighbours_ang": "1 Ga at 1.871, 1 Ga at 2.016, 2 Ga at 2.078", "bader_charge_e": -1.31}]}, "rigid_opening_r2SCAN": {"columns": ["opening_ang", "energy_J_per_m2", "traction_GPa", "gap_eV"], "rows": ["0 | 0.0 | 0.01 | 2.95", "0.15 | 0.189 | 22.5 | 2.77", "0.3 | 0.607 | 31.8 | 2.54", "0.45 | 1.105 | 33.9 | 2.31", "0.6 | 1.602 | 32.0 | 2.11", "0.8 | 2.2 | 27.4 | 1.86", "1.05 | 2.802 | 21.2 | 1.6", "1.4 | 3.384 | 13.2 | 1.35", "1.9 | 3.849 | 6.47 | 1.16", "2.6 | 4.126 | 2.39 | 1.11", "3.6 | 4.251 | 0.67 | 1.14", "apart | 4.298 | – | 1.18"]}, "starts_on_the_coarser_mesh_r2SCAN": [{"start": "the rigid cut", "work_J_per_m2": 3.08, "ended": "as the one given"}, {"start": "the rigid cut", "cut": {"bonds_broken_in_the_cell": "2 Ga–O of 1.84 Å, 2 Ga–O of 1.87 Å, 2 Ga–O of 1.95 Å, 2 Ga–O of 2.08 Å", "outermost_atoms": "1 O on both faces", "gap_between_its_atomic_planes_ang": 0.59}, "work_J_per_m2": 3.18}, {"start": "a shake of the best", "work_J_per_m2": 3.08}], "relaxed_slab_r2SCAN": {"slab_gap_eV": 2.17, "ionisation_energy_of_the_highest_filled_level_which_may_be_a_surface_state_eV": 7.17, "outermost_atoms_of_either_face": [{"element": "O", "depth_ang": 0.0, "moved_outwards_ang": 0.02, "moved_sideways_ang": 0.14, "neighbours_ang": "1 Ga at 1.736, 1 Ga at 1.874", "bader_charge_e": -1.2}, {"element": "O", "depth_ang": 0.36, "moved_outwards_ang": 0.16, "moved_sideways_ang": 0.46, "neighbours_ang": "1 Ga at 1.797, 1 Ga at 1.832", "bader_charge_e": -1.26}, {"element": "Ga", "depth_ang": 0.82, "moved_outwards_ang": -0.16, "moved_sideways_ang": 0.35, "neighbours_ang": "1 O at 1.736, 1 O at 1.790, 1 O at 1.844", "bader_charge_e": 1.82}, {"element": "Ga", "depth_ang": 0.85, "moved_outwards_ang": -0.05, "moved_sideways_ang": 0.09, "neighbours_ang": "1 O at 1.832, 1 O at 1.874, 1 O at 1.945, 1 O at 1.960", "bader_charge_e": 1.94}, {"element": "O", "depth_ang": 0.99, "moved_outwards_ang": -0.07, "moved_sideways_ang": 0.1, "neighbours_ang": "1 Ga at 1.898, 1 Ga at 1.913, 1 Ga at 1.960", "bader_charge_e": -1.27}], "structure": {"cell_ang": [[6.323, 0.0, 0.0], [2.079, 6.229, 0.0], [0.0, 0.0, 28.3]], "atoms_ang": ["O -9.372 4.153 6.229", "O -5.605 2.653 6.588", "Ga -11.774 -0.581 7.050", "Ga -3.839 2.681 7.077", "O -2.126 1.738 7.220", "O -10.638 0.596 7.778", "Ga -8.780 0.053 8.062", "Ga -0.642 2.795 7.753", "O -6.995 -0.634 8.056", "O -3.112 -1.747 8.556", "O -10.226 2.988 8.996", "O -6.486 1.830 9.359", "Ga -12.802 -1.588 9.588", "Ga -4.658 1.359 9.710", "O -2.771 0.535 9.911", "O -11.463 -0.546 10.385", "Ga -9.635 -1.378 10.504", "Ga -1.432 1.617 10.662", "O -7.783 -1.828 10.839", "O -4.014 -2.978 11.313", "O -10.984 1.744 11.607", "O -7.200 0.604 12.107", "Ga -13.489 -2.823 12.256", "Ga -5.344 0.110 12.386", "O -3.506 -0.709 12.509", "O -12.193 -1.770 13.099", "Ga -10.355 -2.588 13.222", "Ga -2.210 0.344 13.352", "O -8.499 -3.082 13.501", "O -4.746 -4.226 13.997", "O -11.686 0.504 14.293", "O -7.933 -0.640 14.788", "Ga -14.222 -4.067 14.937", "Ga -6.077 -1.134 15.067", "O -4.239 -1.952 15.190", "O -12.926 -3.014 15.780", "Ga -11.088 -3.832 15.903", "Ga -2.943 -0.899 16.033", "O -9.232 -4.326 16.182", "O -5.448 -5.466 16.682", "O -12.418 -0.744 16.976", "O -8.649 -1.894 17.450", "Ga -15.000 -5.339 17.627", "Ga -6.797 -2.344 17.785", "O -4.969 -3.176 17.904", "O -13.661 -4.258 18.378", "Ga -11.775 -5.081 18.580", "Ga -3.630 -2.134 18.702", "O -9.946 -5.552 18.930", "O -6.206 -6.710 19.293", "O -13.320 -1.976 19.733", "O -9.437 -3.088 20.233", "Ga -15.790 -6.517 20.536", "Ga -7.652 -3.775 20.228", "O -5.794 -4.318 20.511", "O -14.306 -5.460 21.069", "Ga -12.593 -6.403 21.212", "Ga -4.658 -3.142 21.239", "O -10.827 -6.375 21.702", "O -7.060 -7.875 22.060"]}}, "run_times": ["r²SCAN relaxation of the crystal, in VASP (10 atoms): 668 s on 32 vCPUs (AMD EPYC).", "a search of cuts and their faces on the learned potential PET-MAD (60 atoms): 1,070 s on 16 vCPUs (AMD EPYC).", "r²SCAN relaxation of a slab, in VASP, 2 runs (60 atoms): 4,449 to 20,835 s each on 32 vCPUs (AMD EPYC, Intel Xeon).", "r²SCAN relaxation of a slab, from a shake, in VASP (60 atoms): 2,547 s on 32 vCPUs (Intel Xeon).", "r²SCAN single point of a slab, in VASP, 5 runs (60 atoms): 489 to 5,464 s each on 32 vCPUs (AMD EPYC, Intel Xeon).", "r²SCAN single point of the closed cell, in VASP, 2 runs (60 atoms): 311 to 664 s each on 32 vCPUs (AMD EPYC, Intel Xeon).", "r²SCAN single point of a partly opened cut, in VASP, 10 runs (60 atoms): 539 to 1,744 s each on 32 vCPUs (AMD EPYC).", "PBEsol relaxation of the crystal, in VASP (10 atoms): 133 s on 32 vCPUs (AMD EPYC).", "PBEsol single point of the closed cell, in VASP (60 atoms): 306 s on 32 vCPUs (AMD EPYC).", "PBEsol single point of a slab, in VASP, 2 runs (60 atoms): 769 to 899 s each on 32 vCPUs (AMD EPYC, Intel Xeon).", "PBEsol single point of a partly opened cut, in VASP (60 atoms): 298 s on 32 vCPUs (AMD EPYC).", "r²SCAN+rVV10 single point of the closed cell, in VASP (60 atoms): 456 s on 32 vCPUs (Intel Xeon).", "r²SCAN+rVV10 single point of a slab, in VASP, 2 runs (60 atoms): 1,666 to 1,921 s each on 32 vCPUs (AMD EPYC).", "r²SCAN+rVV10 single point of a partly opened cut, in VASP (60 atoms): 862 s on 32 vCPUs (AMD EPYC).", "HSE06 single point of the closed cell, in VASP (60 atoms): 5,171 s on 32 vCPUs (AMD EPYC).", "HSE06 single point of a slab, in VASP (60 atoms): 13,588 s on 32 vCPUs (AMD EPYC).", "r²SCAN phonons and stiffness of the unstrained crystal, in VASP (30 atoms): 4,075 s on 32 vCPUs (Intel Xeon)."]}